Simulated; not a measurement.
{"series": "W clusters on bare tetragonal W₂N(001), of the β-Mo₂N type", "what_changes": "the number of atoms", "about": "These values are gathered from the members' own records, and the series may have further members that aren't given here. A pair of members is compared in the methods that have both. The methods disagree on it if two put it in opposite orders, each by more than any stated margin, and it's otherwise too close to tell if one is within that margin. Signs are counted likewise. A percentage is null where the mean size is within the margin. Agreement between methods doesn't show that they're right.", "quantities": [{"quantity": "binding of the last atom, against a lone adatom, in eV", "methods_and_checks": ["Slab DFT in our DFT code, on the lowest flat and heaped clusters that a search with learned potentials and DFT found. Each semilocal method relaxed those, and any hybrid's or VASP's values are single points. A positive binding is a gain. One that breaks or much stretches a bond of the slab counts as reacted, and is used only where no other was found, or where most clusters react. A cluster is heaped if an atom sits on top of others, or stands over 1.2 Å above one and clearly further from the slab, so an upright one counts. Any other is called flat, and can be tilted, puckered or even three-dimensional. Either may be a saddle. This method missed our own marks against measurements. In r²SCAN+rVV10, dimers' binding on metals had a median error of 47% (0.09 eV; always guessing the measured median gives 34%), too strong in 6 of 14, with the right sign in 10 of 11 changes over 0.1 eV. Lone atoms' binding, nearly all on metals, had a median error of 26% (0.53 eV; always guessing the measured median gives 15%), too strong in 21 of 26, with the right sign in 48 of 62 changes over 0.1 eV. Whether the flat cluster of six is the lower gave the observed wetting in 50 of 59 pairs, and wrongly said 'wets' in 9 and 'does not wet' in 0, while guessing that metals alone are wetted gets 50. No nitride, silica or passivated face was among these. The search can miss a form's lowest cluster, and the slab, its mesh or a sheet's cell can be too small. A search of twice the effort from another seed, on 25 random pairs whose surface mostly stays intact, ended over 0.1 eV lower for 8 of 129 structures and as much higher for 1 (by at most 1.2 eV, or 11% of that one's binding against free atoms). It found 6 forms that the first hadn't, and missed 3. With a denser mesh (and a metal one layer thicker) or a wider sheet, the binding per atom of 12 clusters of four against free atoms moved by at most 0.09 eV (2%). Heaped less flat moved by at most 0.11 eV (10% of its mean size), but for one case whose new search missed the lowest heap, by 2.0 eV."], "members": [{"member": "2 atoms", "note": "A reacted structure lies 2.7 eV lower in PBEsol. Its own record lists doubts.", "PBEsol": 0.52, "r²SCAN+rVV10": 0.66, "RPBE": 0.36}, {"member": "3 atoms", "note": "A reacted structure lies 2.8 eV lower in PBEsol. Its own record lists doubts.", "PBEsol": 1.41, "r²SCAN+rVV10": 1.43, "RPBE": 1.37}, {"member": "4 atoms", "note": "A reacted structure lies 3.6 eV lower in PBEsol. Its own record lists doubts.", "PBEsol": 1.23, "r²SCAN+rVV10": 1.24, "RPBE": 1.23}, {"member": "5 atoms", "note": "A reacted structure lies 2.9 eV lower in PBEsol. Its own record lists doubts.", "PBEsol": 1.35, "r²SCAN+rVV10": 1.34, "RPBE": 1.6}, {"member": "6 atoms", "note": "A reacted structure lies 4.2 eV lower in PBEsol. Its own record lists doubts.", "PBEsol": 1.33, "r²SCAN+rVV10": 1.36, "RPBE": 1.29}], "agreement": {"margin": 0.05, "all methods": {"on_each_member's_sign": {"agree": 5, "disagree": 0}, "on_each_pair's_order": {"agree": 8, "disagree": 1, "too_close_to_tell": 1}}, "r²SCAN+rVV10 against PBEsol": {"on_each_member's_sign": {"agree": 5, "disagree": 0}, "on_each_pair's_order": {"agree": 9, "disagree": 0, "too_close_to_tell": 1}, "mean_difference": 0.038, "mean_absolute_difference_as_percent_of_the_mean_size": 3.6, "mean_absolute_difference_in_changes_between_members_as_percent_of_their_mean_size": 16.8}, "RPBE against PBEsol": {"on_each_member's_sign": {"agree": 5, "disagree": 0}, "on_each_pair's_order": {"agree": 8, "disagree": 1, "too_close_to_tell": 1}, "mean_difference": 0.002, "mean_absolute_difference_as_percent_of_the_mean_size": 8.4, "mean_absolute_difference_in_changes_between_members_as_percent_of_their_mean_size": 45.3}}}, {"quantity": "energy per atom over the bulk metal, in eV", "methods_and_checks": ["Slab DFT in our DFT code, on the lowest flat and heaped clusters that a search with learned potentials and DFT found. Each semilocal method relaxed those, and any hybrid's or VASP's values are single points. A positive binding is a gain. One that breaks or much stretches a bond of the slab counts as reacted, and is used only where no other was found, or where most clusters react. A cluster is heaped if an atom sits on top of others, or stands over 1.2 Å above one and clearly further from the slab, so an upright one counts. Any other is called flat, and can be tilted, puckered or even three-dimensional. Either may be a saddle. This method missed our own marks against measurements. In r²SCAN+rVV10, dimers' binding on metals had a median error of 47% (0.09 eV; always guessing the measured median gives 34%), too strong in 6 of 14, with the right sign in 10 of 11 changes over 0.1 eV. Lone atoms' binding, nearly all on metals, had a median error of 26% (0.53 eV; always guessing the measured median gives 15%), too strong in 21 of 26, with the right sign in 48 of 62 changes over 0.1 eV. Whether the flat cluster of six is the lower gave the observed wetting in 50 of 59 pairs, and wrongly said 'wets' in 9 and 'does not wet' in 0, while guessing that metals alone are wetted gets 50. No nitride, silica or passivated face was among these. The search can miss a form's lowest cluster, and the slab, its mesh or a sheet's cell can be too small. A search of twice the effort from another seed, on 25 random pairs whose surface mostly stays intact, ended over 0.1 eV lower for 8 of 129 structures and as much higher for 1 (by at most 1.2 eV, or 11% of that one's binding against free atoms). It found 6 forms that the first hadn't, and missed 3. With a denser mesh (and a metal one layer thicker) or a wider sheet, the binding per atom of 12 clusters of four against free atoms moved by at most 0.09 eV (2%). Heaped less flat moved by at most 0.11 eV (10% of its mean size), but for one case whose new search missed the lowest heap, by 2.0 eV."], "members": [{"member": "2 atoms", "note": "A reacted structure lies 2.7 eV lower in PBEsol. Its own record lists doubts.", "PBEsol": 2.23, "r²SCAN+rVV10": 2.22, "RPBE": 2.31}, {"member": "3 atoms", "note": "A reacted structure lies 2.8 eV lower in PBEsol. Its own record lists doubts.", "PBEsol": 1.84, "r²SCAN+rVV10": 1.85, "RPBE": 1.92}, {"member": "4 atoms", "note": "A reacted structure lies 3.6 eV lower in PBEsol. Its own record lists doubts.", "PBEsol": 1.69, "r²SCAN+rVV10": 1.72, "RPBE": 1.75}, {"member": "5 atoms", "note": "A reacted structure lies 2.9 eV lower in PBEsol. Its own record lists doubts.", "PBEsol": 1.58, "r²SCAN+rVV10": 1.62, "RPBE": 1.58}, {"member": "6 atoms", "note": "A reacted structure lies 4.2 eV lower in PBEsol. Its own record lists doubts.", "PBEsol": 1.51, "r²SCAN+rVV10": 1.55, "RPBE": 1.52}], "agreement": {"margin": 0.04, "all methods": {"on_each_member's_sign": {"agree": 5, "disagree": 0}, "on_each_pair's_order": {"agree": 10, "disagree": 0}}, "r²SCAN+rVV10 against PBEsol": {"on_each_member's_sign": {"agree": 5, "disagree": 0}, "on_each_pair's_order": {"agree": 10, "disagree": 0}, "mean_difference": 0.022, "mean_absolute_difference_as_percent_of_the_mean_size": 1.5, "mean_absolute_difference_in_changes_between_members_as_percent_of_their_mean_size": 7.6}, "RPBE against PBEsol": {"on_each_member's_sign": {"agree": 5, "disagree": 0}, "on_each_pair's_order": {"agree": 10, "disagree": 0}, "mean_difference": 0.046, "mean_absolute_difference_as_percent_of_the_mean_size": 2.6, "mean_absolute_difference_in_changes_between_members_as_percent_of_their_mean_size": 13.5}}}, {"quantity": "heaped less flat, for the whole cluster (positive if flat is lower), in eV", "methods_and_checks": ["Slab DFT in our DFT code, on the lowest flat and heaped clusters that a search with learned potentials and DFT found. Each semilocal method relaxed those, and any hybrid's or VASP's values are single points. A positive binding is a gain. One that breaks or much stretches a bond of the slab counts as reacted, and is used only where no other was found, or where most clusters react. A cluster is heaped if an atom sits on top of others, or stands over 1.2 Å above one and clearly further from the slab, so an upright one counts. Any other is called flat, and can be tilted, puckered or even three-dimensional. Either may be a saddle. This method missed our own marks against measurements. In r²SCAN+rVV10, dimers' binding on metals had a median error of 47% (0.09 eV; always guessing the measured median gives 34%), too strong in 6 of 14, with the right sign in 10 of 11 changes over 0.1 eV. Lone atoms' binding, nearly all on metals, had a median error of 26% (0.53 eV; always guessing the measured median gives 15%), too strong in 21 of 26, with the right sign in 48 of 62 changes over 0.1 eV. Whether the flat cluster of six is the lower gave the observed wetting in 50 of 59 pairs, and wrongly said 'wets' in 9 and 'does not wet' in 0, while guessing that metals alone are wetted gets 50. No nitride, silica or passivated face was among these. The search can miss a form's lowest cluster, and the slab, its mesh or a sheet's cell can be too small. A search of twice the effort from another seed, on 25 random pairs whose surface mostly stays intact, ended over 0.1 eV lower for 8 of 129 structures and as much higher for 1 (by at most 1.2 eV, or 11% of that one's binding against free atoms). It found 6 forms that the first hadn't, and missed 3. With a denser mesh (and a metal one layer thicker) or a wider sheet, the binding per atom of 12 clusters of four against free atoms moved by at most 0.09 eV (2%). Heaped less flat moved by at most 0.11 eV (10% of its mean size), but for one case whose new search missed the lowest heap, by 2.0 eV."], "members": [{"member": "4 atoms", "note": "A reacted structure lies 3.6 eV lower in PBEsol. Its own record lists doubts.", "PBEsol": 1.43, "r²SCAN+rVV10": 1.41, "RPBE": 0.73}, {"member": "5 atoms", "note": "A reacted structure lies 2.9 eV lower in PBEsol. Its own record lists doubts.", "PBEsol": 0.11, "r²SCAN+rVV10": 0.14, "RPBE": -0.23}, {"member": "6 atoms", "note": "A reacted structure lies 4.2 eV lower in PBEsol. Its own record lists doubts.", "PBEsol": -0.12, "r²SCAN+rVV10": -0.03, "RPBE": -0.41}], "agreement": {"margin": 0.05, "all methods": {"on_each_member's_sign": {"agree": 1, "disagree": 1, "too_close_to_tell": 1}, "on_each_pair's_order": {"agree": 3, "disagree": 0}}, "r²SCAN+rVV10 against PBEsol": {"on_each_member's_sign": {"agree": 2, "disagree": 0, "too_close_to_tell": 1}, "on_each_pair's_order": {"agree": 3, "disagree": 0}, "mean_difference": 0.0333, "mean_absolute_difference_as_percent_of_the_mean_size": 8.4, "mean_absolute_difference_in_changes_between_members_as_percent_of_their_mean_size": 7.1}, "RPBE against PBEsol": {"on_each_member's_sign": {"agree": 2, "disagree": 1}, "on_each_pair's_order": {"agree": 3, "disagree": 0}, "mean_difference": -0.443, "mean_absolute_difference_as_percent_of_the_mean_size": 80.1, "mean_absolute_difference_in_changes_between_members_as_percent_of_their_mean_size": 26.5}}}]}